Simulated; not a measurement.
{"material": "amorphous Si₈₄Al₁₆ oxide", "family": "silicate, aluminate and oxynitride glasses", "design": {"Al": 16, "Mg": 0, "Sr": 0, "La": 0, "Y": 0, "Sc": 0, "Ta": 0, "Ti": 0, "nitrogen": 0}, "nominal_atomic_percent": {"Si": 28.77, "Al": 5.48, "O": 65.75}, "method": "One small cell of this glass, which a learned potential quenched from the melt. r²SCAN in the DFT code relaxed the atoms without spin, in a cell whose volume the potential had set, and HSE06 was run on the result. A gap lies between a cell's highest filled and lowest empty levels at Γ, so tail and defect states count. The formation energy is from the elements' crystals and O₂ and N₂ molecules, with no correction. The quench is many orders of magnitude faster than any real melt's, and the glass has no hydrogen or pores, so a deposited film may be denser or lighter. This composition may crystallise or unmix when it is really melted.", "check_against_measurements": "None of these values has been checked against measurements.", "atoms_in_the_cell": {"Al": 6, "O": 53, "Si": 22}, "shows_crystalline_order": false, "formation_energy_ev_per_atom": -2.948, "r2scan_gap_ev": 5.076, "hse06_gap_ev": 6.207, "relaxation": {"converged": true, "steps": 6, "energy_change_ev": -0.054, "largest_force_left_ev_per_angstrom": 0.022}, "structure_from_the_learned_potential": {"cubic_cell_side_angstrom": 10.633, "positions_angstrom": {"Al": [[2.042, 8.51, 9.318], [6.109, 0.748, 9.255], [9.803, 8.17, 8.548], [9.411, 9.627, 6.272], [1.149, 2.734, 8.502], [0.278, 9.336, 0.736]], "O": [[8.064, 4.386, 9.257], [5.74, 8.732, 6.876], [1.761, 0.416, 4.759], [7.839, 6.832, 0.732], [7.531, 1.819, 8.431], [1.165, 6.07, 6.51], [4.005, 0.117, 5.957], [10.375, 2.771, 2.053], [10.172, 0.216, 1.154], [10.197, 7.82, 1.195], [5.698, 9.48, 4.431], [9.473, 4.8, 3.494], [3.919, 9.385, 2.437], [10.056, 2.785, 8.294], [8.043, 1.584, 2.198], [6.487, 0.564, 6.365], [3.748, 4.711, 1.453], [1.331, 9.352, 2.696], [1.984, 1.671, 9.627], [5.721, 4.96, 10.246], [1.319, 4.785, 2.509], [7.68, 2.917, 6.095], [5.841, 5.997, 2.068], [7.764, 5.405, 5.461], [2.14, 8.737, 0.487], [0.293, 9.094, 9.527], [10.088, 9.712, 4.674], [6.731, 6.946, 8.714], [0.002, 8.421, 6.98], [8.345, 8.724, 7.578], [9.569, 6.744, 9.436], [2.766, 6.996, 2.413], [3.352, 5.046, 4.071], [5.994, 3.321, 1.804], [3.482, 5.041, 6.697], [6.388, 8.658, 2.054], [1.736, 4.336, 8.452], [9.906, 5.163, 0.909], [9.079, 0.629, 6.633], [6.51, 9.686, 9.155], [6.266, 4.694, 7.559], [3.21, 2.672, 5.23], [7.897, 6.976, 3.388], [2.827, 9.861, 8.632], [9.887, 6.908, 5.013], [5.444, 4.036, 5.235], [8.992, 2.259, 10.568], [4.542, 1.199, 8.655], [2.424, 6.958, 8.581], [5.659, 0.68, 2.593], [1.602, 8.303, 5.001], [2.183, 1.47, 7.25], [6.335, 1.333, 0.177]], "Si": [[8.712, 2.897, 9.147], [2.81, 1.186, 5.733], [8.751, 5.988, 4.326], [7.75, 1.478, 6.782], [6.715, 5.307, 8.988], [3.834, 4.198, 5.351], [2.979, 0.815, 8.673], [9.444, 1.627, 1.349], [5.361, 4.703, 1.193], [9.431, 6.645, 0.411], [6.761, 8.479, 8.137], [5.452, 10.024, 5.916], [10.422, 4.375, 2.234], [2.256, 5.614, 7.651], [6.784, 4.283, 6.085], [5.453, 9.727, 2.852], [0.559, 7.361, 5.819], [6.501, 1.754, 1.689], [1.005, 9.676, 4.287], [6.989, 7.144, 2.067], [2.628, 8.54, 2.039], [2.802, 5.375, 2.6]]}}, "structure_relaxed_by_dft": {"cubic_cell_side_angstrom": 10.633, "positions_angstrom": {"Al": [[2.048, 8.509, 9.325], [6.106, 0.74, 9.256], [9.819, 8.156, 8.545], [9.414, 9.623, 6.258], [1.159, 2.715, 8.518], [0.28, 9.352, 0.734]], "O": [[8.049, 4.386, 9.23], [5.72, 8.727, 6.879], [1.758, 0.403, 4.78], [7.853, 6.876, 0.727], [7.54, 1.813, 8.433], [1.147, 6.057, 6.519], [4.01, 0.125, 5.945], [10.379, 2.776, 2.054], [10.165, 0.232, 1.149], [10.219, 7.828, 1.194], [5.734, 9.496, 4.438], [9.484, 4.796, 3.505], [3.939, 9.362, 2.464], [10.062, 2.785, 8.303], [8.038, 1.587, 2.202], [6.491, 0.54, 6.408], [3.754, 4.712, 1.443], [1.343, 9.364, 2.707], [1.987, 1.643, 9.637], [5.712, 4.965, 10.233], [1.312, 4.808, 2.483], [7.651, 2.908, 6.087], [5.858, 5.998, 2.053], [7.752, 5.395, 5.455], [2.14, 8.776, 0.498], [0.301, 9.092, 9.523], [10.089, 9.713, 4.659], [6.733, 6.942, 8.699], [0.016, 8.433, 6.975], [8.346, 8.707, 7.56], [9.583, 6.739, 9.441], [2.762, 6.997, 2.39], [3.328, 5.05, 4.068], [5.998, 3.324, 1.783], [3.474, 5.051, 6.697], [6.405, 8.667, 2.066], [1.743, 4.321, 8.45], [9.879, 5.174, 0.928], [9.072, 0.626, 6.608], [6.529, 9.677, 9.158], [6.228, 4.699, 7.543], [3.2, 2.682, 5.25], [7.904, 6.967, 3.382], [2.865, 9.844, 8.643], [9.87, 6.909, 5.029], [5.432, 4.043, 5.208], [8.975, 2.29, 10.583], [4.544, 1.199, 8.655], [2.411, 6.947, 8.592], [5.663, 0.681, 2.591], [1.6, 8.282, 4.995], [2.186, 1.453, 7.26], [6.319, 1.317, 0.181]], "Si": [[8.712, 2.901, 9.152], [2.806, 1.191, 5.744], [8.752, 5.976, 4.324], [7.746, 1.473, 6.794], [6.701, 5.302, 8.975], [3.824, 4.211, 5.349], [2.989, 0.802, 8.682], [9.435, 1.643, 1.358], [5.364, 4.706, 1.186], [9.443, 6.658, 0.418], [6.755, 8.479, 8.127], [5.448, 10.027, 5.927], [10.418, 4.38, 2.233], [2.245, 5.61, 7.66], [6.765, 4.278, 6.078], [5.469, 9.733, 2.857], [0.561, 7.351, 5.826], [6.501, 1.758, 1.679], [1.014, 9.664, 4.295], [6.996, 7.151, 2.061], [2.633, 8.549, 2.039], [2.804, 5.379, 2.582]]}}, "run_times": ["a learned potential's quench at 7 K/ps in LAMMPS, 4 melts to a run, 4 runs (400 atoms): 4,204 to 4,544 s each on 4 vCPUs (AMD EPYC).", "a learned potential's quench of 6 small cells in LAMMPS (79 atoms): 260 s on 4 vCPUs (AMD EPYC).", "r²SCAN relaxation, 6 runs (79 to 81 atoms): 21 to 45 s each on 16 vCPUs (Intel Xeon).", "r²SCAN single point, 6 runs (79 to 81 atoms): 7 to 22 s each on 16 vCPUs (Intel Xeon).", "HSE06 single point, 6 runs (79 to 81 atoms): 17 to 43 s each on 16 vCPUs (Intel Xeon)."]}